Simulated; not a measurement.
{"formula": "Sr2NiH6", "space_group": "Cmce", "property": "orbital make-up of the electronic states", "method": {"name": "r²SCAN, with Löwdin's projections of the states", "program": "our DFT code", "known_error": "In our tests on 61 crystals, our DFT code and VASP agreed within 0.05 eV on a centre and 1 point on a share nine times in ten, but another choice of orbitals often changes a share by 10 to 60% of itself, and typically moves a centre by 0.1 eV, or by 0.3 for an early metal's d and 0.7 for a metal's p."}, "notes": ["Our DFT code projects the states on free atoms' orbitals, made orthogonal by Löwdin's method, and our own script averages over energy, so counts and shares are approximate.", "A shell's centre is the mean energy of the middle 80% of its filled states, over all its element's atoms, and its marks are the means around their 10% and 90% points. Its count includes its share of the bonds, so a formally empty shell has one too.", "Energies are from the valence-band top, and states are counted down to −12 eV. A shell may have gaps between its marks, so its centre is a mean and needn't be a level. Weight in a distant band can pull a mark far out, and the centre too.", "The shares of the highest filled and the lowest empty state are means over any states that are degenerate with them. Those within 0.3 eV can differ, since a flatter band nearby can outweigh that state.", "The rest of the states lies in shells that aren't named, such as most elements' outer s, or in no orbital, as between the atoms. Most metals' empty p shells aren't projected on, so their neighbours' counts and shares take in part of that weight.", "The empty d shell of Sr is projected on for the shares, and not for the counts.", "The d shell of Sr is wide enough to take in part of the neighbours' states, so its weight in the filled states can be too high."], "structure": {"cell": {"a": 13.841, "b": 5.401, "c": 5.401}, "sites": [["Sr", "8d", 0.3568, 0, 0], ["Ni", "4a", 0, 0, 0], ["H", "8d", 0.1102, 0, 0], ["H", "8e", 0.25, 0.2507, 0.25], ["H", "8f", 0, 0.2065, 0.2068]], "relaxed_in": "r²SCAN", "starting_structure": "a guess, made by putting other elements into another crystal's structure, and relaxing or resizing it with learned potentials"}, "values": {"filled_shells": {"Ni 3d": {"electrons_per_atom": 8.9, "centre_eV": -1.64, "lower_mark_eV": -4.1, "upper_mark_eV": -0.6}, "H 1s": {"electrons_per_atom": 1.5, "centre_eV": -3.41, "lower_mark_eV": -5.9, "upper_mark_eV": -1.7}}, "shares_within_0.3_eV_of_the_valence_band_top_percent": {"Ni 3d": 72, "H 1s": 13, "Sr 4d": 8, "the rest": 7}, "shares_within_0.3_eV_of_the_conduction_band_bottom_percent": {"Ni 3d": 35, "Sr 4d": 35, "H 1s": 20, "the rest": 9}, "shares_of_the_highest_filled_state_percent": {"Ni 3d": 70, "H 1s": 15, "Sr 4d": 8, "the rest": 6}, "shares_of_the_lowest_empty_state_percent": {"Sr 4d": 39, "Ni 3d": 36, "H 1s": 16, "the rest": 8}}, "ground_state": {"method": "r²SCAN", "program": "our DFT code", "energy_above_hull_meV_per_atom": 0, "magnetic_order": "none"}, "notes_on_the_results": {"notes": ["The remaining notes are on the crystal's structure and ground state.", "At its size, the gap in r²SCAN is typically 20 to 40% too narrow, by our tests, and can be under half the real one."]}, "run_times": {"this_property": ["Our DFT code, r²SCAN single point with density of states, 2 runs (18 atoms, 5×5×5 k-mesh, 1,210-point k-mesh for the density of states): 21 to 27 s each on 16 vCPUs (Intel Xeon).", "Of these, the runs added for the analysis of the shells (methods run: r²SCAN) used 5.6 vCPU-minutes.", "Of these, the runs added for the analysis of the band edges (methods run: r²SCAN) used 7.2 vCPU-minutes.", "A calculation may also rest on runs that weren't added for it."]}}